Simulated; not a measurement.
{"reaction": "NbCp(CO)3 + H2 → NbH2Cp(CO)3", "what": "Oxidative addition in the gas: the metal inserts into the H–H bond of H2.", "abbreviations": {"Cp": "cyclopentadienyl, C5H5"}, "about": "One reaction of two uncharged molecules in the gas. The first is a precursor for atomic layer or chemical vapour deposition, a fragment of one or the product of its earlier exchanges, and the other a co-reactant, etchant, by-product or radical that it may meet. Such reactions run where doses overlap, and are only analogues of those on a surface. The reaction was listed by rule, so the same pair may react faster in another way, and its molecules may never have been made. Each is taken as a monomer, though some, such as BH3 and many of Al's, dimerise. Formulas show which atoms are joined, and no multiple bonds.", "method": {"program": "PySCF 2.15.1, in Gaussian basis sets with density fitting. Elements beyond Kr have scalar-relativistic core potentials, and lighter ones no relativity.", "search": "The learned potential OrbMol-v2 searched each molecule's shapes, conformers and spins. It sought the path from random guesses with the bonds half made, and by drawing the free molecules together, and followed each saddle down on both sides. Isomers of one complex are taken to interconvert freely.", "structures": "The lowest few forms of each molecule and the lowest path's saddles were relaxed in ωB97X-D3(BJ), in def2-TZVP with def2-SVP on C and H. So were that path's intermediates, and the reactants' complex and the deepest one where the potential binds them by over 34 kJ/mol, in one whole spin. That functional also gave the harmonic vibrations (by finite differences), the dipoles, the Mayer bond orders and the Hirshfeld charges, whose free atoms are spherical, spin-restricted Hartree–Fock ones.", "energies": "Single points on those structures in def2-TZVPD, with no counterpoise correction. ωB97M-V is the main method, and each molecule has the spin that is lowest in it. Open shells are unrestricted, and so is a singlet saddle, pair's complex or molecule with a partly filled d shell, where ωB97X-D3(BJ) finds that lower. Those states were tested for stability only in that functional, from which the others start. The d⁰ molecules of Cr, Ru and Os were tested too, unless a doubt says otherwise, but are taken as open shells only where all four functionals prefer that by 8 kJ/mol or more, since exact exchange favours it. Other singlet molecules are restricted and untested. r²SCAN has no exact exchange, and usually puts barriers too low. Spin–orbit coupling is left out, but for the levels of free O, OH and halogen atoms, which are from separate first-order PBE0 runs in our DFT code.", "thermal_terms": "Ideal gases at 1 bar, of rigid rotors with unscaled harmonic vibrations, each in one conformer. The entropy of modes under about 100 cm⁻¹ is damped by Grimme's formula. All the methods share these terms.", "rates": "Transition-state theory from the free reactants over each saddle, with Eckart's tunnelling. That is in series with their meeting, as hard spheres 5 Å across, and with the products' parting, by detailed balance with such a meeting (or for a single product, with its falling apart at kT/h). They're forward rates, in the limit of high pressure, with any complex in a steady state. An error of 10 kJ/mol changes one eightfold at 300 °C. The shared entropies' error can be tenfold too, and isn't in the spread."}, "known_errors": ["Against measurements on small molecules, ωB97M-V missed three of our five marks. Its reaction enthalpies are off by 7 kJ/mol on average (8%) in 27 cases with no transition metal, which passed, and by 20 (24%) in 14 with one, which missed. Its 16 rates of abstraction are off threefold on average, which passed. Its 12 other rates are off twentyfold, and their changes between like cases by 106%, which missed. The worst are its only two of transition metals: Ti(NMe2)4 with NH3 is ten million times too slow, for no known reason, and Fe(CO)4 with H2, which changes spin, 20,000 times too fast. Its 20 activation energies are off by 7 kJ/mol (42%), which missed. In that order CCSD(T), which lacks that Ti case, is off by 6%, 16%, elevenfold, eightfold and 21%. Four more cases have no calculated rate. Nearly all the rates are of silanes and germanes, and none is of Mo, W, Ru, Rh or Ir, nor of an exchange between centres, a silylation, an addition to an oxo or a transfer of O.", "In 47 random cases with a rate, most of them small, a separate search from other random starts gave one over ten times higher in 1 (2%), by 300,000 times, and over ten times lower in 2.", "DFT refines only the potential's lowest saddle for a stage, unless that fails. "], "molecules": {"NbCp(CO)3": {"spin": "singlet", "other_spins_over_it_kJ_mol": {"triplet": {"ωB97M-V": 7.8, "PW6B95-D3(BJ)": 19.2, "PBE0-D3(BJ)": 12.1, "r²SCAN-D4": 11.9}}, "charges_e": ["Nb +0.40"], "dipole_D": 3.95, "symmetry_number": 1}, "H2": {"spin": "singlet", "reacting_bonds": ["H–H 0.76 Å, order 1.00"], "dipole_D": 0.0, "symmetry_number": 2}, "NbH2Cp(CO)3": {"spin": "singlet", "reacting_bonds": ["Nb–H 1.79 Å, order 0.74", "Nb–H 1.79 Å, order 0.82"], "charges_e": ["Nb +0.31"], "dipole_D": 3.28, "symmetry_number": 1}}, "the_parted_bond_in_the_product": "H–H 2.03 Å, order 0.00", "reaction_enthalpy_at_298_K_kJ_mol": {"ωB97M-V": -91.6, "PW6B95-D3(BJ)": -72.9, "PBE0-D3(BJ)": -80.2, "r²SCAN-D4": -70.7, "range": "20.9 kJ/mol, 27% of their mean size", "signs": "agree"}, "of_which_zero_point_kJ_mol": 11.2, "reaction_entropy_at_298_K_J_mol_K": -120.8, "ωB97M-V_reaction_free_energy_at_1_bar_kJ_mol": {"100 °C": -46.5, "200 °C": -34.1, "300 °C": -21.7, "400 °C": -9.4}, "paths": [{"whole_spin": "singlet", "tries": 200, "path": "The lowest found. A lower one may exist.", "stages": [{"no_barrier": "On the potential the free reactants can fall together into an intermediate with both the old and the new bonds with no barrier. ωB97X-D3(BJ) single points at 19 places on that approach, from +33 to -70 kJ/mol over those molecules in their lowest spins, show none over 4 kJ/mol, though one between two of them wouldn't show, and that functional and basis tend to bind more than ωB97M-V does."}, {"saddle_between": "an intermediate with both the old and the new bonds and the product, by descents on the potential, whose saddle is like this one", "imaginary_mode_cm-1": "881i", "enthalpy_over_the_free_reactants_at_298_K_kJ_mol": {"ωB97M-V": -64.0, "PW6B95-D3(BJ)": -53.1, "PBE0-D3(BJ)": -61.9, "r²SCAN-D4": -54.0, "range": "10.9 kJ/mol, 19% of their mean size", "signs": "agree"}, "of_which_zero_point_kJ_mol": 8.0, "entropy_at_298_K_J_mol_K": -122.6, "parting": ["H–H 1.15 Å, order 0.26"], "forming": ["Nb–H 1.81 Å, order 0.63", "Nb–H 1.80 Å, order 0.54"], "charge_on_the_first_reactants_atoms_e": 0.1, "structure_Å": "Nb 0.00 0.00 0.00; C -2.18 -0.69 0.74; H -2.34 -1.63 1.26; C -2.29 -0.50 -0.67; H -2.52 -1.27 -1.40; C -2.03 0.87 -0.94; H -2.05 1.33 -1.93; C -1.77 1.54 0.29; H -1.59 2.61 0.42; C -1.87 0.57 1.34; H -1.77 0.76 2.41; C 0.73 -1.55 1.25; O 1.14 -2.39 1.90; C 0.98 1.05 -1.56; O 1.52 1.60 -2.40; C 1.26 1.15 1.18; O 1.90 1.82 1.86; H 0.62 -1.27 -1.12; H 1.51 -0.78 -0.59"}], "lowest_complexes_found": [{"what": "an intermediate with both the old and the new bonds", "enthalpy_over_the_free_reactants_at_298_K_kJ_mol": {"ωB97M-V": -75.8, "PW6B95-D3(BJ)": -74.9, "PBE0-D3(BJ)": -84.1, "r²SCAN-D4": -79.4, "range": "9.2 kJ/mol, 12% of their mean size", "signs": "agree"}, "entropy_at_298_K_J_mol_K": -117.4, "parting": ["H–H 0.84 Å, order 0.66"], "forming": ["Nb–H 1.94 Å, order 0.26", "Nb–H 1.94 Å, order 0.26"], "charge_on_the_first_reactants_atoms_e": -0.04}]}], "rates": {"°C": [100, 200, 300, 400], "log10_rate_constant_cm3_per_molecule_and_s": {"ωB97M-V": [-8.8, -8.8, -8.7, -8.7], "PW6B95-D3(BJ)": [-8.8, -8.8, -8.8, -8.8], "PBE0-D3(BJ)": [-8.8, -8.8, -8.7, -8.7], "r²SCAN-D4": [-8.8, -8.8, -8.7, -8.8], "range": [0.0, 0.0, 0.1, 0.1]}, "ωB97M-V_log10_chance_per_collision": [0.0, 0.0, 0.0, 0.0], "ωB97M-V_limited_at_300_°C_by": "the reactants' meeting, so this is only a ceiling, and the need to line up can make the real rate far lower", "ωB97M-V_tunnelling_factor_at_the_highest_saddle": [1.0, 1.0, 1.0, 1.0]}, "doubts": ["A single product has to lose its energy in collisions, so at a reactor's low pressure the rate can be far lower, or the product may fall apart in another way.", "Some of these results are doubtful; see the notes after them."], "notes_on_the_results": {"doubts": ["Its highest saddle lies below the free reactants in electronic energy, where transition-state theory overstates the rate."]}, "run_times": ["search over shapes, conformers and spins, with the learned potential OrbMol-v2, 3 runs (2 to 19 atoms): 12 to 246 s each on 4 vCPUs (AMD EPYC, Intel Xeon).", "ωB97X-D3(BJ) relaxations and vibrations, and single points in four functionals, in PySCF (17 atoms): 7,930 s on 16 vCPUs (AMD EPYC).", "ωB97X-D3(BJ) relaxations and vibrations, and single points in four functionals, in PySCF (2 atoms): 8 s on 4 vCPUs (AMD EPYC).", "ωB97X-D3(BJ) relaxations and vibrations, and single points in four functionals, in PySCF (19 atoms): 3,784 s on 8 vCPUs (AMD EPYC).", "search for a reaction's path, with the learned potential OrbMol-v2, 2 runs (19 atoms): 674 to 799 s each on 16 vCPUs (AMD EPYC).", "ωB97X-D3(BJ) single points along a path, in PySCF (19 atoms): 2,256 s on 8 vCPUs (Intel Xeon).", "ωB97X-D3(BJ) saddle search and vibrations, and single points in four functionals, in PySCF (19 atoms): 3,649 s on 8 vCPUs (Intel Xeon).", "ωB97X-D3(BJ) relaxation of a complex, its vibrations, and single points in four functionals, in PySCF (19 atoms): 4,751 s on 8 vCPUs (Intel Xeon)."]}